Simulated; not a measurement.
{"material": "P-3m1 Pr₂O₂S(0001) on R-3m Bi₂Te₃(0001)", "family": "junctions of semiconductors and insulators", "design": {"substrate": "Bi2Te3", "film": "Pr2O2S", "fit": 1}, "method": "One abrupt interface between two stoichiometric slabs in vacuum, at 0 K, with the film strained to the substrate. Indices are on the axes of each space group's standard setting. Each crystal was relaxed beforehand in r²SCAN+rVV10 in VASP. The learned potential PET-MAD ranked its faces and endings, and with D3 chose the arrangement, and but for magnetic metals and some other magnets set the film's thinning and inner displacements and each slab's far face, which DFT holds as they are. r²SCAN+rVV10 in our DFT code (PAW, 480 eV, dipole correction) relaxed up to 6 Å on each side of the interface, and the same atoms of each slab alone, for up to three pairs of endings. The values are those of the pair with the highest work of separation less the cost of its two cuts, which is the potential's less what the bare slabs gain in DFT. Band edges are those of the unstrained bulk crystals in HSE06, plus any spin–orbit shift, lined up by the atoms' potentials in each slab's middle, and followed to the interface along any field there. The spin–orbit shifts of Bi₂Te₃ are HSE06's own, on that build. They're how far the whole zone's edges move, against the mean potential, when the coupling is turned on. The spin–orbit shifts of Pr₂O₂S are from r²SCAN in VASP.", "check_against_measurements": {"summary": "The valence offsets were compared with published measurements on 103 pairs, whatever face was measured, and the conduction offsets on 40, many of them derived from measured gaps. They were 0.91 and 0.93 eV off (root mean square). Half of the valence offsets were within 0.38 eV, but 19 missed by over 1 eV, and the worst by 3.9 eV. Sorted afterwards, those with a face that is said to be made neutral by a partly filled plane, or with a warning of a field, did no better than predicting no change, and those with a gap of over 6 eV were about 1.2 eV off. The work and the dipole are unchecked. About a fifth of the library was added after this comparison: most of its magnets, ordered alloys and semimetals, every crystal of over 24 atoms, and those with Pr, Nd or a noble gas.", "properties": {"valence offset": {"bar": "missed, with a mean error in a change of 0.92 eV, against a bar of 0.35 and 1.76 for predicting no change", "least_change_taken_as_resolved": "0.95 eV"}, "conduction offset": {"bar": "missed, with a mean error in a change of 0.70 eV, against a bar of 0.35 and 1.42 for predicting no change", "least_change_taken_as_resolved": "0.95 eV"}}}, "known_limit": "Our DFT code often warns that a k-mesh, which is shifted off Γ, lacks the crystal's symmetry. For 107 bulk crystals with that warning, the HSE06 gaps were within 0.1 eV of VASP's. Its effect on the slabs is untested.", "warnings": ["The 4f electrons of Pr are held in the core, as for a trivalent atom, by pslibrary's PAW files with an added f projector that was set by agreement with VASP.", "In real Pr₂O₂S, 4f levels can lie inside this gap, which may then be narrower by over 1 eV, with a higher valence edge, and neither code has them.", "Nothing tests how far the two crystals would react in time, or whether this interface could be grown. Other faces, endings or oxygen contents can give very different values."], "caution": "Some of these results are doubtful; see the notes after them.", "substrate": {"formula": "Bi2Te3", "space_group": "R-3m", "lattice_lengths_A": [4.393, 4.393, 31.582], "face": "(0001)", "cells_in_the_ending": 1, "outer_planes_before_relaxing": "Te, Bi at 1.7 Å", "on_the_relaxed_bare_face": "each element's outermost atom lies at a depth of 0.0 Å for Te and 1.7 Å for Bi", "hse06_gap_eV": 0.08, "r2scan_rvv10_gap_without_spin_orbit_coupling_eV": 0.72, "spin_orbit_coupling_included": true, "bare_ionisation_energy_eV": 5.29, "bare_electron_affinity_eV": 5.21}, "film": {"formula": "Pr2O2S", "space_group": "P-3m1", "lattice_lengths_A": [3.997, 3.997, 6.865], "face": "(0001)", "cells_in_the_ending": 1, "outer_planes_before_relaxing": "O, Pr at 0.6 Å, S at 2.5 Å", "on_the_relaxed_bare_face": "each element's outermost atom lies at a depth of 0.0 Å for O, 0.7 Å for Pr and 2.7 Å for S", "note": "The lattice lengths are the unstrained crystal's, and the bare levels the strained film's.", "hse06_gap_eV": 3.88, "r2scan_rvv10_gap_without_spin_orbit_coupling_eV": 3.16, "spin_orbit_coupling_included": true, "bare_ionisation_energy_eV": 5.93, "bare_electron_affinity_eV": 2.05}, "fit": "4 cells of Pr₂O₂S(0001) on 3 of Bi₂Te₃(0001), with [2-1-10] along [10-10], in 50.1 Å² and 105 atoms; the film is strained by −4.8% and −4.8% in the plane and +4.5% along its normal", "values": {"valence_offset_eV": -0.58, "conduction_offset_eV": 3.21, "work_of_separation_J_per_m2": 0.29, "shortest_distance_across_A": 3.25, "interface_dipole_eV": 0.05, "alignment": "straddling (type I), with the lower conduction edge in Bi₂Te₃ and the higher valence edge in Bi₂Te₃"}, "standard_errors": {}, "definitions": {"valence_offset_eV": "The film's valence edge less the substrate's.", "conduction_offset_eV": "The film's conduction edge less the substrate's.", "work_of_separation_J_per_m2": "The energy to part the interface into two relaxed slabs, with the film still strained.", "shortest_distance_across_A": "The shortest distance between an atom of the substrate and one of the film.", "interface_dipole_eV": "How far joining raises the film's levels against the substrate's, from where a common vacuum level puts them."}, "search": ["the learned potential PET-MAD, with D3's dispersion, relaxed 32 placings, and has a work of separation of 0.41 J/m² for this one", "Bi₂Te₃ ends, before relaxing and in one cell of its face, in Te, Bi at 1.7 Å", "Pr₂O₂S ends, before relaxing and in one cell of its face, in O, Pr at 0.6 Å, S at 2.5 Å", "the potential has no spin, and was given La in place of Pr"], "other_endings": [], "bonding": "shortest distance across 3.25 Å (O–Te, the film's atom first); contacts within 1.17 times their covalent radii and 0.7 Å of both atoms' shortest: Pr–Te 4.0 per nm² at 3.83–3.84 Å", "structure": {"cell_A": [[0.0, 7.609, 0.0], [-6.59, -3.805, 0.0], [0.0, 0.0, 64.8]], "symbols": "Te Bi Te Bi Te Te Bi Te Bi Te Te Bi Te Bi Te Te Bi Te Bi Te Te Bi Te Bi Te Te Bi Te Bi Te Te Bi Te Bi Te Te Bi Te Bi Te Te Bi Te Bi Te O Pr S Pr O O Pr S Pr O O Pr S Pr O O Pr S Pr O O Pr S Pr O O Pr S Pr O O Pr S Pr O O Pr S Pr O O Pr S Pr O O Pr S Pr O O Pr S Pr O O Pr S Pr O", "substrate_atoms": 45, "positions_from_the_learned_potential_A": [[-4.39, 0.0, 6.71], [-2.19, 1.27, 8.41], [-4.39, 2.54, 10.48], [-4.39, 0.0, 12.51], [-2.2, 1.27, 14.23], [-4.39, 2.54, 17.25], [-2.2, 3.8, 18.96], [-2.2, 1.27, 21.0], [-4.39, 2.54, 23.04], [-2.2, 3.8, 24.76], [-2.2, 1.27, 27.77], [-4.39, 2.54, 29.49], [-4.39, 0.02, 31.55], [-2.21, 1.27, 33.57], [-4.4, 2.59, 35.3], [-6.58, -3.8, 6.71], [-4.39, -2.53, 8.41], [-6.59, -1.26, 10.48], [-6.59, -3.8, 12.51], [-4.39, -2.54, 14.23], [-6.59, -1.27, 17.25], [-4.39, -0.0, 18.96], [-4.39, -2.54, 21.0], [-6.59, -1.27, 23.04], [-4.39, -0.0, 24.76], [-4.39, -2.54, 27.77], [-0.0, 2.54, 29.49], [-0.04, -0.0, 31.55], [-4.41, 5.06, 33.57], [-6.56, -1.27, 35.28], [-2.19, 3.81, 6.71], [-6.58, 1.27, 8.41], [-2.19, -1.26, 10.48], [-2.2, 3.8, 12.51], [-0.0, 5.07, 14.23], [-2.2, -1.27, 17.25], [-0.0, -0.0, 18.96], [-0.0, 5.07, 21.0], [-2.2, -1.27, 23.04], [-0.0, -0.0, 24.76], [-6.59, 1.27, 27.77], [-2.2, -1.27, 29.49], [-2.18, 3.8, 31.56], [-0.0, 5.07, 33.57], [-2.24, 6.29, 35.26], [-2.49, 1.46, 58.09], [-1.39, -0.44, 57.41], [-3.59, -0.44, 55.38], [-2.49, 1.46, 53.35], [-1.39, -0.44, 52.63], [-2.49, 1.46, 50.84], [-1.39, -0.44, 50.14], [-3.58, -0.44, 48.15], [-2.49, 1.46, 46.15], [-1.39, -0.44, 45.45], [-2.49, 1.46, 43.66], [-1.39, -0.45, 42.92], [-3.59, -0.45, 40.92], [-2.49, 1.46, 38.91], [-1.34, -0.4, 38.26], [-2.49, 5.26, 58.09], [-1.39, 3.36, 57.41], [-3.59, 3.36, 55.38], [-2.49, 5.26, 53.35], [-1.39, 3.36, 52.63], [-2.49, 5.26, 50.84], [-1.39, 3.36, 50.14], [-3.58, 3.36, 48.15], [-2.49, 5.26, 46.15], [-1.39, 3.36, 45.45], [-2.49, 5.26, 43.66], [-1.39, 3.36, 42.93], [-3.58, 3.37, 40.92], [-2.48, 5.29, 38.85], [-1.44, 3.37, 38.23], [-5.78, -0.44, 58.09], [-4.69, -2.34, 57.41], [-0.29, 1.46, 55.38], [-5.78, -0.44, 53.35], [-4.68, -2.35, 52.63], [-5.78, -0.44, 50.84], [-4.68, -2.35, 50.14], [-0.29, 1.46, 48.15], [-5.78, -0.44, 46.15], [-4.68, -2.35, 45.45], [-5.78, -0.44, 43.66], [-4.69, -2.35, 42.93], [-0.29, 1.45, 40.93], [-5.81, -0.48, 38.86], [-4.67, -2.36, 38.22], [-5.78, 3.36, 58.09], [-4.69, 1.46, 57.41], [-0.29, 5.27, 55.38], [-5.78, 3.36, 53.35], [-4.68, 1.46, 52.63], [-5.78, 3.36, 50.84], [-4.68, 1.46, 50.14], [-0.29, 5.26, 48.15], [-5.78, 3.36, 46.15], [-4.68, 1.46, 45.45], [-5.78, 3.36, 43.66], [-4.69, 1.46, 42.92], [-0.29, 5.26, 40.92], [-5.75, 3.34, 38.87], [-4.7, 1.39, 38.27]], "relaxed_positions_A": [[-4.39, 0.0, 6.71], [-2.19, 1.27, 8.41], [-4.39, 2.54, 10.48], [-4.39, 0.0, 12.51], [-2.2, 1.27, 14.23], [-4.39, 2.54, 17.25], [-2.2, 3.8, 18.96], [-2.2, 1.27, 21.0], [-4.39, 2.54, 23.04], [-2.2, 3.8, 24.76], [-2.2, 1.27, 27.77], [-4.39, 2.54, 29.49], [-4.39, 0.03, 31.53], [-2.2, 1.28, 33.56], [-4.4, 2.58, 35.28], [-6.58, -3.8, 6.71], [-4.39, -2.53, 8.41], [-6.59, -1.26, 10.48], [-6.59, -3.8, 12.51], [-4.39, -2.54, 14.23], [-6.59, -1.27, 17.25], [-4.39, 0.0, 18.96], [-4.39, -2.54, 21.0], [-6.59, -1.27, 23.04], [-4.39, 0.0, 24.76], [-4.39, -2.54, 27.77], [0.0, 2.54, 29.49], [-0.03, -0.01, 31.53], [-4.39, 5.07, 33.56], [-6.56, -1.28, 35.28], [-2.19, 3.81, 6.71], [-6.58, 1.27, 8.41], [-2.19, -1.26, 10.48], [-2.2, 3.8, 12.51], [0.0, 5.07, 14.23], [-2.2, -1.27, 17.25], [0.0, 0.0, 18.96], [0.0, 5.07, 21.0], [-2.2, -1.27, 23.04], [0.0, 0.0, 24.76], [-6.59, 1.27, 27.77], [-2.2, -1.27, 29.49], [-2.18, 3.79, 31.54], [-0.0, 5.07, 33.58], [-2.23, 6.31, 35.27], [-2.49, 1.45, 58.08], [-1.39, -0.45, 57.39], [-3.58, -0.45, 55.36], [-2.49, 1.45, 53.33], [-1.39, -0.45, 52.62], [-2.48, 1.45, 50.82], [-1.38, -0.45, 50.13], [-3.58, -0.45, 48.13], [-2.48, 1.45, 46.13], [-1.39, -0.45, 45.44], [-2.48, 1.45, 43.64], [-1.39, -0.45, 42.94], [-3.59, -0.46, 40.96], [-2.49, 1.45, 38.98], [-1.36, -0.42, 38.29], [-2.49, 5.25, 58.08], [-1.39, 3.35, 57.39], [-3.58, 3.35, 55.36], [-2.49, 5.25, 53.33], [-1.39, 3.35, 52.62], [-2.48, 5.25, 50.82], [-1.38, 3.35, 50.13], [-3.58, 3.35, 48.13], [-2.48, 5.25, 46.13], [-1.39, 3.35, 45.44], [-2.48, 5.25, 43.64], [-1.38, 3.35, 42.95], [-3.58, 3.36, 40.96], [-2.48, 5.27, 38.95], [-1.41, 3.36, 38.28], [-5.78, -0.45, 58.08], [-4.68, -2.35, 57.39], [-0.29, 1.45, 55.36], [-5.78, -0.45, 53.33], [-4.68, -2.36, 52.62], [-5.78, -0.45, 50.82], [-4.68, -2.36, 50.13], [-0.28, 1.45, 48.13], [-5.78, -0.45, 46.13], [-4.68, -2.36, 45.44], [-5.78, -0.45, 43.64], [-4.68, -2.36, 42.95], [-0.28, 1.45, 40.96], [-5.79, -0.47, 38.95], [-4.67, -2.36, 38.27], [-5.78, 3.35, 58.08], [-4.68, 1.45, 57.39], [-0.29, 5.26, 55.36], [-5.78, 3.35, 53.33], [-4.68, 1.45, 52.62], [-5.78, 3.35, 50.82], [-4.68, 1.45, 50.13], [-0.28, 5.25, 48.13], [-5.78, 3.35, 46.13], [-4.68, 1.45, 45.44], [-5.78, 3.35, 43.64], [-4.68, 1.45, 42.94], [-0.29, 5.25, 40.95], [-5.76, 3.35, 38.97], [-4.68, 1.42, 38.3]], "largest_force_eV_per_A": 0.07}, "notes_on_the_results": {"warnings": ["Spin–orbit coupling may close or invert Bi₂Te₃'s gap, so its edges may be out by a few tenths of an eV.", "In the slab of Pr₂O₂S, the elements' potentials have shifted from the bulk's by amounts that differ by 0.51 eV, and their mean places its edges.", "The comparison with measurements had no search of the whole zone, and took every spin–orbit shift from r²SCAN, so it doesn't test how the edges of Bi₂Te₃ are found here."]}, "run_times": ["structure search with the learned potential PET-MAD and D3 (105 atoms): 108 s on 16 vCPUs (AMD EPYC).", "r²SCAN+rVV10 potentials and edges of a bulk crystal in our DFT code, 2 runs (5 atoms): 5 to 7 s each on 16 vCPUs (AMD EPYC).", "HSE06 band edges of a bulk crystal in our DFT code (5 atoms): 10 s on 16 vCPUs (AMD EPYC).", "HSE06 band edges of a bulk crystal in our DFT code (5 atoms): 16 s on 16 vCPUs (AMD EPYC).", "r²SCAN+rVV10 relaxation of a slab in our DFT code, 3 runs (45 to 105 atoms): 64 to 1,515 s each on 16 vCPUs (AMD EPYC).", "r²SCAN+rVV10 single point of a slab in our DFT code, 3 runs (45 to 105 atoms): 25 to 271 s each on 16 vCPUs (AMD EPYC).", "HSE06 band edges of Bi₂Te₃, at listed points and over the zone, in our DFT code (5 atoms): 14 s on 16 vCPUs (AMD EPYC).", "HSE06 band edges of Bi₂Te₃ over the zone, without and with spin–orbit coupling, each started from r²SCAN, in our DFT code (5 atoms): 174 s on 16 vCPUs (Intel Xeon).", "HSE06 band edges of Pr₂O₂S, at listed points and over the zone, in our DFT code (5 atoms): 15 s on 16 vCPUs (AMD EPYC)."]}